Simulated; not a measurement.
{"series": "Ru clusters on β-Si₃N₄(10-10) with 4.5 NH₂ and 4.5 NH per nm²", "what_changes": "the number of atoms", "about": "These values are gathered from the members' own records, and the series may have further members that aren't given here. A pair of members is compared in the methods that have both. The methods disagree on it if two put it in opposite orders, each by more than any stated margin, and it's otherwise too close to tell if one is within that margin. Signs are counted likewise. A percentage is null where the mean size is within the margin. Agreement between methods doesn't show that they're right.", "quantities": [{"quantity": "binding of the last atom, against a lone adatom, in eV", "methods_and_checks": ["Slab DFT in our DFT code, on the lowest flat and heaped clusters that a search with learned potentials and DFT found. Each semilocal method relaxed those, and any hybrid's or VASP's values are single points. A positive binding is a gain. One that breaks or much stretches a bond of the slab counts as reacted, and is used only where no other was found, or where most clusters react. A cluster is heaped if an atom sits on top of others, or stands over 1.2 Å above one and clearly further from the slab, so an upright one counts. Any other is called flat, and can be tilted, puckered or even three-dimensional. Either may be a saddle. This method missed our own marks against measurements. In r²SCAN+rVV10, dimers' binding on metals had a median error of 47% (0.09 eV; always guessing the measured median gives 34%), too strong in 6 of 14, with the right sign in 10 of 11 changes over 0.1 eV. Lone atoms' binding, nearly all on metals, had a median error of 26% (0.53 eV; always guessing the measured median gives 15%), too strong in 21 of 26, with the right sign in 48 of 62 changes over 0.1 eV. Whether the flat cluster of six is the lower gave the observed wetting in 50 of 59 pairs, and wrongly said 'wets' in 9 and 'does not wet' in 0, while guessing that metals alone are wetted gets 50. No nitride, silica or passivated face was among these. The search can miss a form's lowest cluster, and the slab, its mesh or a sheet's cell can be too small. A search of twice the effort from another seed, on 25 random pairs whose surface mostly stays intact, ended over 0.1 eV lower for 8 of 129 structures and as much higher for 1 (by at most 1.2 eV, or 11% of that one's binding against free atoms). It found 6 forms that the first hadn't, and missed 3. With a denser mesh (and a metal one layer thicker) or a wider sheet, the binding per atom of 12 clusters of four against free atoms moved by at most 0.09 eV (2%). Heaped less flat moved by at most 0.11 eV (10% of its mean size), but for one case whose new search missed the lowest heap, by 2.0 eV."], "members": [{"member": "2 atoms", "note": "A reacted structure lies 1.1 eV lower in r²SCAN+rVV10. Its own record lists doubts.", "r²SCAN+rVV10": 2.22, "PBEsol": 0.89, "rev-vdW-DF2": 1.8, "HSE06+D3(BJ)": 1.78}, {"member": "3 atoms", "note": "Its heaped form reaches 0.8 Å deeper than the flat one, into the surface or a hollow of it, and so isn't a mound on top. A reacted structure lies 1.2 eV lower in r²SCAN+rVV10. Its own record lists doubts.", "r²SCAN+rVV10": 2.76, "PBEsol": 2.31, "rev-vdW-DF2": 2.44}, {"member": "4 atoms", "note": "In rev-vdW-DF2 a structure is from another search. Its own record lists doubts.", "r²SCAN+rVV10": 3.43, "PBEsol": 3.58, "rev-vdW-DF2": 3.73}, {"member": "5 atoms", "note": "Its flat form's atoms differ in height by 1.2 Å, so that form isn't a level layer. A reacted structure lies 0.9 eV lower in r²SCAN+rVV10. In rev-vdW-DF2 a structure is from another search. Its own record lists doubts.", "r²SCAN+rVV10": 3.2, "PBEsol": 3.06, "rev-vdW-DF2": 3.28}, {"member": "6 atoms", "note": "Its flat form's atoms differ in height by 1.1 Å, so that form isn't a level layer. Its own record lists doubts.", "r²SCAN+rVV10": 3.52, "PBEsol": 3.02, "rev-vdW-DF2": 3.31}], "agreement": {"margin": 0.05, "all methods": {"on_each_member's_sign": {"agree": 5, "disagree": 0}, "on_each_pair's_order": {"agree": 8, "disagree": 1, "too_close_to_tell": 1}}, "PBEsol against r²SCAN+rVV10": {"on_each_member's_sign": {"agree": 5, "disagree": 0}, "on_each_pair's_order": {"agree": 8, "disagree": 1, "too_close_to_tell": 1}, "mean_difference": -0.454, "mean_absolute_difference_as_percent_of_the_mean_size": 17.0, "mean_absolute_difference_in_changes_between_members_as_percent_of_their_mean_size": 101.5}, "rev-vdW-DF2 against r²SCAN+rVV10": {"on_each_member's_sign": {"agree": 5, "disagree": 0}, "on_each_pair's_order": {"agree": 8, "disagree": 1, "too_close_to_tell": 1}, "mean_difference": -0.114, "mean_absolute_difference_as_percent_of_the_mean_size": 8.8, "mean_absolute_difference_in_changes_between_members_as_percent_of_their_mean_size": 56.3}}}, {"quantity": "energy per atom over the bulk metal, in eV", "methods_and_checks": ["Slab DFT in our DFT code, on the lowest flat and heaped clusters that a search with learned potentials and DFT found. Each semilocal method relaxed those, and any hybrid's or VASP's values are single points. A positive binding is a gain. One that breaks or much stretches a bond of the slab counts as reacted, and is used only where no other was found, or where most clusters react. A cluster is heaped if an atom sits on top of others, or stands over 1.2 Å above one and clearly further from the slab, so an upright one counts. Any other is called flat, and can be tilted, puckered or even three-dimensional. Either may be a saddle. This method missed our own marks against measurements. In r²SCAN+rVV10, dimers' binding on metals had a median error of 47% (0.09 eV; always guessing the measured median gives 34%), too strong in 6 of 14, with the right sign in 10 of 11 changes over 0.1 eV. Lone atoms' binding, nearly all on metals, had a median error of 26% (0.53 eV; always guessing the measured median gives 15%), too strong in 21 of 26, with the right sign in 48 of 62 changes over 0.1 eV. Whether the flat cluster of six is the lower gave the observed wetting in 50 of 59 pairs, and wrongly said 'wets' in 9 and 'does not wet' in 0, while guessing that metals alone are wetted gets 50. No nitride, silica or passivated face was among these. The search can miss a form's lowest cluster, and the slab, its mesh or a sheet's cell can be too small. A search of twice the effort from another seed, on 25 random pairs whose surface mostly stays intact, ended over 0.1 eV lower for 8 of 129 structures and as much higher for 1 (by at most 1.2 eV, or 11% of that one's binding against free atoms). It found 6 forms that the first hadn't, and missed 3. With a denser mesh (and a metal one layer thicker) or a wider sheet, the binding per atom of 12 clusters of four against free atoms moved by at most 0.09 eV (2%). Heaped less flat moved by at most 0.11 eV (10% of its mean size), but for one case whose new search missed the lowest heap, by 2.0 eV."], "members": [{"member": "2 atoms", "note": "A reacted structure lies 1.1 eV lower in r²SCAN+rVV10. Its own record lists doubts.", "r²SCAN+rVV10": 4.09, "PBEsol": 4.46, "rev-vdW-DF2": 4.13}, {"member": "3 atoms", "note": "Its heaped form reaches 0.8 Å deeper than the flat one, into the surface or a hollow of it, and so isn't a mound on top. A reacted structure lies 1.2 eV lower in r²SCAN+rVV10. Its own record lists doubts.", "r²SCAN+rVV10": 3.54, "PBEsol": 3.84, "rev-vdW-DF2": 3.61}, {"member": "4 atoms", "note": "In rev-vdW-DF2 a structure is from another search. Its own record lists doubts.", "r²SCAN+rVV10": 3.1, "PBEsol": 3.21, "rev-vdW-DF2": 3.04}, {"member": "5 atoms", "note": "Its flat form's atoms differ in height by 1.2 Å, so that form isn't a level layer. A reacted structure lies 0.9 eV lower in r²SCAN+rVV10. In rev-vdW-DF2 a structure is from another search. Its own record lists doubts.", "r²SCAN+rVV10": 2.88, "PBEsol": 2.94, "rev-vdW-DF2": 2.78}, {"member": "6 atoms", "note": "Its flat form's atoms differ in height by 1.1 Å, so that form isn't a level layer. Its own record lists doubts.", "r²SCAN+rVV10": 2.68, "PBEsol": 2.76, "rev-vdW-DF2": 2.6}], "agreement": {"margin": 0.04, "all methods": {"on_each_member's_sign": {"agree": 5, "disagree": 0}, "on_each_pair's_order": {"agree": 10, "disagree": 0}}, "PBEsol against r²SCAN+rVV10": {"on_each_member's_sign": {"agree": 5, "disagree": 0}, "on_each_pair's_order": {"agree": 10, "disagree": 0}, "mean_difference": 0.184, "mean_absolute_difference_as_percent_of_the_mean_size": 5.6, "mean_absolute_difference_in_changes_between_members_as_percent_of_their_mean_size": 24.1}, "rev-vdW-DF2 against r²SCAN+rVV10": {"on_each_member's_sign": {"agree": 5, "disagree": 0}, "on_each_pair's_order": {"agree": 10, "disagree": 0}, "mean_difference": -0.026, "mean_absolute_difference_as_percent_of_the_mean_size": 2.1, "mean_absolute_difference_in_changes_between_members_as_percent_of_their_mean_size": 13.2}}}, {"quantity": "heaped less flat, for the whole cluster (positive if flat is lower), in eV", "methods_and_checks": ["Slab DFT in our DFT code, on the lowest flat and heaped clusters that a search with learned potentials and DFT found. Each semilocal method relaxed those, and any hybrid's or VASP's values are single points. A positive binding is a gain. One that breaks or much stretches a bond of the slab counts as reacted, and is used only where no other was found, or where most clusters react. A cluster is heaped if an atom sits on top of others, or stands over 1.2 Å above one and clearly further from the slab, so an upright one counts. Any other is called flat, and can be tilted, puckered or even three-dimensional. Either may be a saddle. This method missed our own marks against measurements. In r²SCAN+rVV10, dimers' binding on metals had a median error of 47% (0.09 eV; always guessing the measured median gives 34%), too strong in 6 of 14, with the right sign in 10 of 11 changes over 0.1 eV. Lone atoms' binding, nearly all on metals, had a median error of 26% (0.53 eV; always guessing the measured median gives 15%), too strong in 21 of 26, with the right sign in 48 of 62 changes over 0.1 eV. Whether the flat cluster of six is the lower gave the observed wetting in 50 of 59 pairs, and wrongly said 'wets' in 9 and 'does not wet' in 0, while guessing that metals alone are wetted gets 50. No nitride, silica or passivated face was among these. The search can miss a form's lowest cluster, and the slab, its mesh or a sheet's cell can be too small. A search of twice the effort from another seed, on 25 random pairs whose surface mostly stays intact, ended over 0.1 eV lower for 8 of 129 structures and as much higher for 1 (by at most 1.2 eV, or 11% of that one's binding against free atoms). It found 6 forms that the first hadn't, and missed 3. With a denser mesh (and a metal one layer thicker) or a wider sheet, the binding per atom of 12 clusters of four against free atoms moved by at most 0.09 eV (2%). Heaped less flat moved by at most 0.11 eV (10% of its mean size), but for one case whose new search missed the lowest heap, by 2.0 eV."], "members": [{"member": "3 atoms", "note": "Its heaped form reaches 0.8 Å deeper than the flat one, into the surface or a hollow of it, and so isn't a mound on top. A reacted structure lies 1.2 eV lower in r²SCAN+rVV10. Its own record lists doubts.", "r²SCAN+rVV10": 0.05, "PBEsol": 0.04, "rev-vdW-DF2": 0.04}, {"member": "5 atoms", "note": "Its flat form's atoms differ in height by 1.2 Å, so that form isn't a level layer. A reacted structure lies 0.9 eV lower in r²SCAN+rVV10. In rev-vdW-DF2 a structure is from another search. Its own record lists doubts.", "r²SCAN+rVV10": -1.53, "PBEsol": -1.55, "rev-vdW-DF2": -1.62}, {"member": "6 atoms", "note": "Its flat form's atoms differ in height by 1.1 Å, so that form isn't a level layer. Its own record lists doubts.", "r²SCAN+rVV10": -3.11, "rev-vdW-DF2": -3.12, "HSE06+D3(BJ)": -2.24}], "agreement": {"margin": 0.05, "all methods": {"on_each_member's_sign": {"agree": 2, "disagree": 0, "too_close_to_tell": 1}, "on_each_pair's_order": {"agree": 3, "disagree": 0}}, "rev-vdW-DF2 against r²SCAN+rVV10": {"on_each_member's_sign": {"agree": 2, "disagree": 0, "too_close_to_tell": 1}, "on_each_pair's_order": {"agree": 3, "disagree": 0}, "mean_difference": -0.0367, "mean_absolute_difference_as_percent_of_the_mean_size": 2.3, "mean_absolute_difference_in_changes_between_members_as_percent_of_their_mean_size": 2.5}, "PBEsol against r²SCAN+rVV10": {"on_each_member's_sign": {"agree": 1, "disagree": 0, "too_close_to_tell": 1}, "on_each_pair's_order": {"agree": 1, "disagree": 0}, "mean_difference": -0.015, "mean_absolute_difference_as_percent_of_the_mean_size": 1.9, "mean_absolute_difference_in_changes_between_members_as_percent_of_their_mean_size": 0.6}}}]}